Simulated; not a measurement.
{"title": "Ordered monolayers of R–PO(OH)₂ (R = benzyl) on bare Ta(110)", "method": "Plane-wave PAW DFT in VASP 6.6.1, at 0 K with no vibrations. rev-vdW-DF2 relaxed the structures, and r²SCAN+rVV10, optB88-vdW and BEEF-vdW are single points on those. The three vdW-DFs use VASP's recommended PAW datasets at 500 eV, and r²SCAN+rVV10 harder ones at 600 eV. The single points have real-space projectors, a dipole correction and on a metal a finer mesh of k-points than the relaxations. Smearing is Gaussian, of 0.15 eV on a metal and otherwise 0.03, and energies are extrapolated to none. At each density, rigid molecules with extended chains were packed from random starts, the learned potential PET-MAD-S with D3 relaxed and varied the best of those, and DFT relaxed the lowest few. The free molecule is the lowest of up to four conformers, with its chain extended. A second search on the potential began from the lowest arrangements of the heads and their protons that it had found with ethyl tails. Where a layer seemed to lie too high it had a further start, which was built from a like layer with another tail or on a like face, or came from a longer search on the potential. A further search started with a ring lying flat on the face, and kept only layers whose every molecule is bound to it.", "known_errors": "This kind of calculation missed our marks against measured monolayers, each of which was compared at its measured density, or else at the one with the lowest energy per molecule. For 33 layers the change of work function was off by 0.5 to 0.6 eV (69 to 87%, by the functional), mostly too negative, which is about as poor as guessing one value. Only 8 of those were measured from a clean face, and there rev-vdW-DF2 was off by 0.4 eV (56%). The tilts of 22 were off by 23° (109%), mostly too large. The thicknesses of 13 were off by 18%, and the densities of 18 by 19%, both mostly too small. The energies are unchecked. A second, harder search of 55 random layers found a packing over 0.1 eV lower for 3 of them, by up to 0.3 eV (16%). It moved their changes of work function, which depend strongly on the packing, by about 0.14 eV (12%) on average, and by up to 1.6 eV. Finer k-points moved 16 layers' energies by at most 0.02 eV (0.3% on average). The layer is a perfect crystal with at most three molecules in its cell, on a flat face. So small a cell can space the heads unevenly, which overstates a layer's crowding. A real layer has disordered chains, domains and pinholes, and may rebuild the face, as thiolates do on Cu, Ag and Au by binding adatoms. The search started from the stated form of the head, with acidic protons free to move, so another form may be lower. No barrier to forming the layer, or to its falling apart, was calculated. The energies leave out the entropy that a gas loses on binding, and any solvent, so they don't by themselves say which density forms. ", "face": {"name": "bare Ta(110)", "made": "The slab was cut from the bulk crystal, with 4 atomic layers. The lowest 2 are held at the bulk's places. It keeps the lattice constants of r²SCAN+rVV10, and was relaxed again in each layer's own cell."}, "molecule": {"formula": "C₇H₉O₃P", "smiles": "OP(=O)(O)Cc1ccccc1", "R": "benzyl"}, "equation": "R–PO(OH)₂ → RPO₃H* + ½ H₂", "notation": "* marks what is on the face, and a negative energy is downhill from the clean face and the gas. A tilt is from the face's normal, and the thickness runs from the clean face's highest atom to each molecule's highest, both other than H, and is averaged over the cell's molecules. The change of work function is that of the vacuum level over the face, against that under the slab.", "layers": [{"molecules_per_nm²": 5.21, "area_per_molecule_Å²": 19.2, "molecules_in_the_cell": 2, "k_points": "5×9", "energy_of_the_equation_per_molecule_eV": {"rev-vdW-DF2": -2.86, "r²SCAN+rVV10": -3.17, "optB88-vdW": -3.14, "BEEF-vdW": -2.02}, "energy_per_area_in_rev-vdW-DF2_eV_per_nm²": -14.9, "change_of_work_function_eV": {"rev-vdW-DF2": -2.54, "r²SCAN+rVV10": -2.75, "optB88-vdW": -2.52, "BEEF-vdW": -2.49}, "work_function_of_the_clean_slab_eV": {"rev-vdW-DF2": 5.0, "r²SCAN+rVV10": 5.0, "optB88-vdW": 4.99, "BEEF-vdW": 5.01}, "tilt_of_each_tail_degrees": [26, 17], "thickness_Å": 8.4, "each_molecule's_bonds_to_the_face_Å": ["O–Ta 2.16, O–Ta 2.31", "O–Ta 2.20, O–Ta 2.25, O–Ta 2.34, O–Ta 2.38"], "packings_relaxed_with_the_potential": 236, "DFT's_other_packings_above_it_eV_per_molecule": [0.02, 0.02, 0.04, 0.09, 0.24, 0.29]}, {"molecules_per_nm²": 4.35, "area_per_molecule_Å²": 23.0, "molecules_in_the_cell": 2, "k_points": "4×9", "energy_of_the_equation_per_molecule_eV": {"rev-vdW-DF2": -3.41, "r²SCAN+rVV10": -3.69, "optB88-vdW": -3.7, "BEEF-vdW": -2.82}, "energy_per_area_in_rev-vdW-DF2_eV_per_nm²": -14.8, "change_of_work_function_eV": {"rev-vdW-DF2": -2.39, "r²SCAN+rVV10": -2.57, "optB88-vdW": -2.37, "BEEF-vdW": -2.33}, "work_function_of_the_clean_slab_eV": {"rev-vdW-DF2": 4.98, "r²SCAN+rVV10": 5.0, "optB88-vdW": 4.99, "BEEF-vdW": 5.0}, "tilt_of_each_tail_degrees": [32, 36], "thickness_Å": 8.0, "each_molecule's_bonds_to_the_face_Å": ["O–Ta 2.17, O–Ta 2.21", "O–Ta 2.24, O–Ta 2.25, O–Ta 2.28, O–Ta 2.38"], "packings_relaxed_with_the_potential": 234, "DFT's_other_packings_above_it_eV_per_molecule": [0.09, 0.1, 0.2, 0.2]}, {"molecules_per_nm²": 3.72, "area_per_molecule_Å²": 26.8, "molecules_in_the_cell": 2, "k_points": "4×9", "energy_of_the_equation_per_molecule_eV": {"rev-vdW-DF2": -3.53, "r²SCAN+rVV10": -3.82, "optB88-vdW": -3.8, "BEEF-vdW": -2.96}, "energy_per_area_in_rev-vdW-DF2_eV_per_nm²": -13.1, "change_of_work_function_eV": {"rev-vdW-DF2": -2.21, "r²SCAN+rVV10": -2.39, "optB88-vdW": -2.19, "BEEF-vdW": -2.15}, "work_function_of_the_clean_slab_eV": {"rev-vdW-DF2": 4.98, "r²SCAN+rVV10": 5.0, "optB88-vdW": 4.98, "BEEF-vdW": 5.0}, "tilt_of_each_tail_degrees": [45, 58], "thickness_Å": 7.3, "each_molecule's_bonds_to_the_face_Å": ["O–Ta 2.18, O–Ta 2.22", "O–Ta 2.24, O–Ta 2.28, O–Ta 2.30, O–Ta 2.30"], "packings_relaxed_with_the_potential": 234, "DFT's_other_packings_above_it_eV_per_molecule": [0.19, 0.28, 0.32]}], "between_the_densities": {"molecules_per_nm²_with_the_lowest_energy_per_molecule": {"rev-vdW-DF2": 3.72, "r²SCAN+rVV10": 3.72, "optB88-vdW": 3.72, "BEEF-vdW": 3.72}, "one_density_is_within_0.05_eV_of_the_lowest_in_every_method": true, "energy_of_each_added_molecule_eV": {"from 3.72 to 4.35 per nm²": {"rev-vdW-DF2": -2.7, "r²SCAN+rVV10": -2.9, "optB88-vdW": -3.1, "BEEF-vdW": -2.0}, "from 4.35 to 5.21 per nm²": {"rev-vdW-DF2": -0.1, "r²SCAN+rVV10": -0.5, "optB88-vdW": -0.3, "BEEF-vdW": 2.0}}, "note": "An added molecule's energy is a small difference between two layers, which magnifies their errors several times."}, "structure_of_one_layer": {"molecules_per_nm²": 4.35, "cell_Å": [[5.705, 8.068, 0.0], [-3.803, 2.689, 0.0], [0.0, 0.0, 36.0]], "atoms_Å": ["Ta 0.95 1.34 1.00 held", "Ta 1.90 2.69 3.33 held", "Ta 2.88 4.08 5.61", "Ta 3.82 5.42 8.11", "Ta 0.00 4.03 1.00 held", "Ta 0.95 5.38 3.33 held", "Ta 1.89 6.72 5.64", "Ta 2.86 8.05 7.78", "Ta 2.85 4.03 1.00 held", "Ta 3.80 5.38 3.33 held", "Ta 4.74 6.71 5.61", "Ta -0.03 -0.11 7.93", "Ta 1.90 6.72 1.00 held", "Ta 2.85 8.07 3.33 held", "Ta -1.90 1.36 5.63", "Ta -1.00 2.67 8.01", "Ta 4.75 6.72 1.00 held", "Ta 0.00 0.00 3.33 held", "Ta 0.95 1.33 5.69", "Ta 1.97 2.78 7.78", "Ta -1.90 1.34 1.00 held", "Ta -0.95 2.69 3.33 held", "Ta 0.00 4.04 5.69", "Ta 0.90 5.47 8.11", "O 3.61 5.49 10.27", "P 2.31 5.76 11.06", "O 1.05 5.28 10.30", "O 2.13 7.30 11.39", "C 2.61 4.91 12.64", "C 1.86 5.29 13.89", "C 0.49 5.01 14.05", "C -0.15 5.29 15.26", "C 0.56 5.85 16.32", "C 1.91 6.14 16.17", "C 2.56 5.86 14.96", "H 1.33 7.69 10.91", "H 3.69 5.05 12.81", "H 2.47 3.84 12.41", "H -0.07 4.56 13.23", "H -1.22 5.07 15.36", "H 0.05 6.07 17.26", "H 2.48 6.57 17.00", "H 3.63 6.07 14.86", "O 4.30 12.68 11.31", "P 2.97 12.28 10.55", "O 3.14 10.94 9.80", "O 2.52 13.40 9.57", "C 1.71 12.20 11.83", "C 2.04 11.38 13.04", "C 2.15 11.97 14.31", "C 2.40 11.18 15.43", "C 2.56 9.80 15.30", "C 2.46 9.21 14.04", "C 2.20 10.00 12.92", "H 1.33 15.57 10.77", "H 0.81 11.82 11.31", "H 1.49 13.25 12.10", "H 2.01 13.05 14.42", "H 2.47 11.65 16.42", "H 2.76 9.18 16.18", "H 2.58 8.13 13.92", "H 2.13 9.54 11.93"]}, "run_times": ["rev-vdW-DF2 relaxation of a molecule in VASP, with the learned potential PET-MAD-S choosing the steps, 4 runs (20 atoms): 367 to 584 s each on 32 vCPUs (AMD EPYC).", "single points of a molecule in VASP, in rev-vdW-DF2, optB88-vdW, BEEF-vdW (20 atoms): 721 s on 32 vCPUs (AMD EPYC).", "single points of a molecule in VASP, in r²SCAN+rVV10 (20 atoms): 303 s on 32 vCPUs (AMD EPYC).", "rev-vdW-DF2 relaxation of a molecule in VASP, with the learned potential PET-MAD-S choosing the steps (2 atoms): 160 s on 8 vCPUs (AMD EPYC).", "single points of a molecule in VASP, in rev-vdW-DF2, optB88-vdW, BEEF-vdW (2 atoms): 206 s on 8 vCPUs (AMD EPYC).", "single points of a molecule in VASP, in r²SCAN+rVV10 (2 atoms): 183 s on 8 vCPUs (AMD EPYC).", "search over packings with the learned potential PET-MAD-S and D3, 22 runs (44 to 66 atoms): 200 to 742 s each on 32 vCPUs (AMD EPYC, Intel Xeon).", "rev-vdW-DF2 relaxation in VASP, with the learned potential PET-MAD-S choosing the steps, 16 runs (58 to 66 atoms): 593 to 4,692 s each on 32 vCPUs (AMD EPYC, Intel Xeon).", "rev-vdW-DF2 relaxation in VASP, with the learned potential PET-MAD-S choosing the steps, 8 runs (20 to 28 atoms): 721 to 1,576 s each on 16 vCPUs (AMD EPYC, Intel Xeon).", "single points in VASP, in rev-vdW-DF2, optB88-vdW, BEEF-vdW, 5 runs (58 to 66 atoms): 1,788 to 3,586 s each on 32 vCPUs (AMD EPYC, Intel Xeon).", "single points in VASP, in rev-vdW-DF2, optB88-vdW, BEEF-vdW, 5 runs (20 to 28 atoms): 1,838 to 3,820 s each on 16 vCPUs (AMD EPYC).", "single points in VASP, in r²SCAN+rVV10, 6 runs (20 to 66 atoms): 3,412 to 6,997 s each on 32 vCPUs (AMD EPYC, Intel Xeon).", "single points in VASP, in rev-vdW-DF2, with spin, 3 runs (58 to 66 atoms): 838 to 1,617 s each on 32 vCPUs (AMD EPYC)."]}